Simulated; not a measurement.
{"formula": "FrLiTe", "space_group": "P4/nmm", "property": "Bader charges", "method": {"name": "r²SCAN+rVV10, with Bader's analysis of the density", "program": "our DFT code", "known_error": "In our tests on over 100 crystals, our DFT code's and VASP's mean charges of an element differed by 0.01 e in the median, and by about 0.3 e at most, in perchlorates, where our DFT code's match a calculation with all the electrons."}, "notes": ["A Bader charge is not an oxidation state: in a salt it's usually smaller, and in an alloy it also counts how the atoms share the space.", "Our own script averages the atoms' charges, and gives any maximum of the density on a bond between two like atoms of a non-metal or metalloid to those atoms.", "The values leave out spin–orbit coupling.", "The remaining notes are on the crystal's structure and ground state.", "Nearly all the compounds of Fr from which the hull is built are copies of like elements' compounds, so a missing competing phase is likelier than usual.", "The gap in r²SCAN+rVV10 is typically 20 to 30% too narrow, by our tests.", "With spin–orbit coupling a gap in r²SCAN+rVV10 is usually too narrow, so it needn't be nearer the real one than the gap without."], "values": {"mean_charges_e": {"Fr": 0.72, "Li": 0.88, "Te": -1.6}, "mean_basin_volumes_Å3": {"Fr": 45.0, "Li": 4.3, "Te": 57.5}}, "structure": {"origin_choice": 2, "cell": {"a": 5.036, "c": 8.423}, "sites": [["Fr", "2c", 0.25, 0.25, 0.3466], ["Li", "2a", 0.75, 0.25, 0], ["Te", "2c", 0.25, 0.25, 0.8303]], "relaxed_in": "r²SCAN+rVV10", "starting_structure": "a guess, made by putting other elements into another crystal's structure, with its cell estimated from like compounds, by learned potentials and a fit to DFT's volumes"}, "ground_state": {"method": "r²SCAN+rVV10", "program": "our DFT code", "energy_above_hull_meV_per_atom": 0, "magnetic_order": "none"}, "run_times": {"this_property": ["Our DFT code, r²SCAN+rVV10 single point with Bader charges (6 atoms, 192 k-points): 21 s on 4 vCPUs (Intel Xeon)."]}}